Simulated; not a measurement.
{"formula": "CsCe2S6", "space_group": "Amm2", "property": "magnetic ground state among collinear orders", "method": {"name": "r²SCAN+rVV10", "program": "dft", "known_error": "On compounds of Ce, Yb and the actinides in our tests, it told rightly whether a magnet has a net moment or is an antiferromagnet in 29 of 41, and gave moments to 30 of 43 that have no magnetic order. Its competing phases and elements may have used any of our builds. Put on one zero, their energies agreed within 0.13 meV per atom in nine of ten, but about one magnetic run in fifty ended in another state."}, "notes": ["The moments are spins alone, and a site's is that within a sphere whose radius is about 0.4 of its atom's shortest bond.", "A label such as Ce1 counts that element's sites, in the structure's order.", "The polarisation is averaged over about 0.1 eV.", "r²SCAN leaves the 4f electron of trivalent Ce at the Fermi level, which can make an insulator a metal. A partly filled 4f shell has several states in r²SCAN, and a calculation can end in one that is up to 0.1 eV per atom above the lowest.", "r²SCAN+rVV10 can give a metal moments that are too large, or that the real one lacks, and can choose the wrong order.", "The moment on Ce is the spin alone, without the orbital moment, which opposes the spin and is usually larger."], "caution": "Some of these results are doubtful; see the notes after them.", "values": {"magnetic_order": "ferromagnetic", "kind_of_order_is_decided_in_this_method": false, "net_moment_μB_per_formula_unit": 1.0, "magnetisation_T": 0.046, "site_moments_μB": {"Ce1": 0.53, "Ce2": 0.54, "S1": -0.03, "S2": -0.03}, "spin_polarisation_at_fermi_level_percent": 100, "whole_band_gap_of_the_insulating_spin_eV": 1.76, "list_of_orders": [{"order": "parallel spins", "energy_meV_per_magnetic_atom": 0}, {"order": "spins opposed in none of the Ce1–Ce2 pairs at 4.36 Å, none of the Ce1–Ce1 pairs at 5.44 Å, none of the Ce2–Ce2 pairs at 5.44 Å and all of the Ce1–Ce2 pairs at 8.96 Å", "energy_meV_per_magnetic_atom": 0.0}, {"order": "spins opposed in half of the Ce1–Ce2 pairs at 4.36 Å, all of the Ce1–Ce1 pairs at 5.44 Å, all of the Ce2–Ce2 pairs at 5.44 Å and half of the Ce1–Ce2 pairs at 8.96 Å", "energy_meV_per_magnetic_atom": 0.2}]}, "structure": {"cell": {"a": 5.442, "b": 4.098, "c": 22.528}, "sites": [["Cs", "2a", 0, 0, 0], ["Ce", "2a", 0, 0, 0.1974], ["Ce", "2b", 0.5, 0, 0.8183], ["S", "2a", 0, 0, 0.7826], ["S", "2b", 0.5, 0, 0.2337], ["S", "4c", 0.1919, 0, 0.6206], ["S", "4c", 0.3089, 0, 0.3955]], "relaxed_in": "r²SCAN+rVV10", "starting_structure": "a guess, made by putting other elements into another crystal's structure, and relaxing or resizing it with learned potentials"}, "ground_state": {"method": "r²SCAN+rVV10", "program": "dft", "energy_above_hull_meV_per_atom": 0}, "notes_on_the_results": {"notes": ["By their coarse meshes of k-points, the list's energies can be several meV off.", "The magnetic order is undecided, since the lowest states are too close to rank with confidence. One of them has opposed spins and no net moment, and the values are for another. The pairs that S bridges at over 140° are Ce–S–Ce at 5.44 Å (147°).", "This is the lowest state found from 13 collinear starts. The list's distances and energies, per Ce, are from rougher runs with fewer k-points, on the structure relaxed from parallel spins. With the full k-points, and relaxed only where that promised a gain, the best other state lies within 0.1 meV per Ce of it. The list leaves out further states, from +0.2 up.", "It is a half-metal, with its gap in the minority spin."]}}